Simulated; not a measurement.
{"material": "P4mm PbTiO₃(100) on Pnma MgB₄(100)", "family": "junctions of semiconductors and insulators", "design": {"substrate": "MgB4", "film": "PbTiO3", "fit": 1}, "method": "One abrupt interface between two stoichiometric slabs in vacuum, at 0 K, with the film strained to the substrate. Indices are on the axes of each space group's standard setting. Each crystal was relaxed beforehand in r²SCAN+rVV10 in VASP. The learned potential PET-MAD ranked its faces and endings, and with D3 chose the arrangement, and but for magnetic metals and some other magnets set the film's thinning and inner displacements and each slab's far face, which DFT holds as they are. r²SCAN+rVV10 in our DFT code (PAW, 480 eV, dipole correction) relaxed up to 6 Å on each side of the interface, and the same atoms of each slab alone, for up to three pairs of endings. The values are those of the pair with the highest work of separation less the cost of its two cuts, which is the potential's less what the bare slabs gain in DFT. Band edges are those of the unstrained bulk crystals in HSE06, plus any spin–orbit shift, lined up by the atoms' potentials in each slab's middle, and followed to the interface along any field there. The spin–orbit shifts of PbTiO₃ are HSE06's own, on that build. They're how far the whole zone's edges move, against the mean potential, when the coupling is turned on. A bare slab's levels follow its field only until a band edge reaches the Fermi level, but the dipole follows it all the way, as the joined cell's levels do.", "check_against_measurements": {"summary": "The valence offsets were compared with published measurements on 103 pairs, whatever face was measured, and the conduction offsets on 40, many of them derived from measured gaps. They were 0.91 and 0.93 eV off (root mean square). Half of the valence offsets were within 0.38 eV, but 19 missed by over 1 eV, and the worst by 3.9 eV. Sorted afterwards, those with a face that is said to be made neutral by a partly filled plane, or with a warning of a field, did no better than predicting no change, and those with a gap of over 6 eV were about 1.2 eV off. The work and the dipole are unchecked. About a fifth of the library was added after this comparison: most of its magnets, ordered alloys and semimetals, every crystal of over 24 atoms, and those with Pr, Nd or a noble gas.", "properties": {"valence offset": {"bar": "missed, with a mean error in a change of 0.92 eV, against a bar of 0.35 and 1.76 for predicting no change", "least_change_taken_as_resolved": "0.95 eV"}, "conduction offset": {"bar": "missed, with a mean error in a change of 0.70 eV, against a bar of 0.35 and 1.42 for predicting no change", "least_change_taken_as_resolved": "0.95 eV"}}}, "warnings": ["Nothing tests how far the two crystals would react in time, or whether this interface could be grown. Other faces, endings or oxygen contents can give very different values."], "caution": "Some of these results are doubtful; see the notes after them.", "substrate": {"formula": "MgB4", "space_group": "Pnma", "lattice_lengths_A": [5.467, 4.377, 7.393], "face": "(100)", "cells_in_the_ending": 1, "outer_planes_before_relaxing": "MgB, B₂ at 0.5 Å, B at 1.0 Å, B at 1.3 Å", "on_the_relaxed_bare_face": "each element's outermost atom lies at a depth of 0.0 Å for B and 0.1 Å for Mg", "hse06_gap_eV": 0.66, "r2scan_rvv10_gap_without_spin_orbit_coupling_eV": 0.44, "spin_orbit_coupling_included": false, "bare_ionisation_energy_eV": null, "bare_electron_affinity_eV": null}, "film": {"formula": "PbTiO3", "space_group": "P4mm", "lattice_lengths_A": [3.895, 3.895, 4.133], "face": "(100)", "cells_in_the_ending": 1, "outer_planes_before_relaxing": "TiO₂, PbO at 1.9 Å", "on_the_relaxed_bare_face": "each element's outermost atom lies at a depth of 0.0 Å for O, 0.3 Å for Ti and 1.9 Å for Pb", "note": "The lattice lengths are the unstrained crystal's, and the bare levels the strained film's.", "hse06_gap_eV": 2.84, "r2scan_rvv10_gap_without_spin_orbit_coupling_eV": 2.0, "spin_orbit_coupling_included": true, "bare_ionisation_energy_eV": 6.2, "bare_electron_affinity_eV": 3.36}, "fit": "4 cells of PbTiO₃(100) on 2 of MgB₄(100), with [001] along [011], in 64.7 Å² and 260 atoms; the film is strained by +4.1% and −3.5% in the plane and +0.6% along its normal", "values": {"valence_offset_eV": -3.19, "conduction_offset_eV": -1.01, "work_of_separation_J_per_m2": 1.39, "shortest_distance_across_A": 1.42, "interface_dipole_eV": -0.01, "alignment": "a broken gap (type III), with the lower conduction edge in PbTiO₃ and the higher valence edge in MgB₄"}, "standard_errors": {"valence_offset_eV": 0.2, "conduction_offset_eV": 0.2, "interface_dipole_eV": 0.2}, "definitions": {"valence_offset_eV": "The film's valence edge less the substrate's.", "conduction_offset_eV": "The film's conduction edge less the substrate's.", "work_of_separation_J_per_m2": "The energy to part the interface into two relaxed slabs, with the film still strained.", "shortest_distance_across_A": "The shortest distance between an atom of the substrate and one of the film.", "interface_dipole_eV": "How far joining raises the film's levels against the substrate's, from where a common vacuum level puts them.", "standard_errors": "Rough allowances for tied endings, a field in a slab, charge in r²SCAN's bands or a semimetal's gap on the k-mesh. They aren't statistical, and leave out the method's own error."}, "search": ["the learned potential PET-MAD, with D3's dispersion, relaxed 32 placings of 2 pairs of endings, and has a work of separation of 1.57 J/m² for this one", "MgB₄ ends, before relaxing and in one cell of its face, in MgB, B₂ at 0.5 Å, B at 1.0 Å, B at 1.3 Å", "PbTiO₃ ends, before relaxing and in one cell of its face, in TiO₂, PbO at 1.9 Å"], "other_endings": ["in the same DFT with PbTiO₃ ending in PbO, TiO₂ at 1.9 Å, which ranks 0.56 J/m² behind: valence offset −3.15 eV, conduction offset −0.97 eV, dipole −1.05 eV and work of separation 0.84 J/m², with a bare ionisation energy of 5.12 eV for PbTiO₃ and O–Mg nearest across (its joined cell's furthest atom, of Mg, moved 2.12 Å; less sure, for a field in a slab, charge in r²SCAN's own bands, states deep in a bare slab's gap, a rearranged joined cell and a rearranged bare slab)"], "bonding": "shortest distance across 1.42 Å (O–B, the film's atom first); contacts within 1.17 times their covalent radii and 0.7 Å of both atoms' shortest: O–B 3.1 per nm² at 1.42–1.43 Å, O–Mg 6.2 per nm² at 2.01–2.06 Å, Ti–B 9.3 per nm² at 2.20–2.83 Å", "structure": {"cell_A": [[4.377, 7.393, 0.0], [-4.377, 7.393, 0.0], [0.0, 0.0, 53.76]], "symbols": "Mg B B B B B B B B Mg Mg B B B B B B B B Mg Mg B B B B B B B B Mg Mg B B B B B B B B Mg Mg B B B B B B B B Mg Mg B B B B B B B B Mg Mg B B B B B B B B Mg Mg B B B B B B B B Mg Mg B B B B B B B B Mg Mg B B B B B B B B Mg Mg B B B B B B B B Mg Mg B B B B B B B B Mg Mg B B B B B B B B Mg Mg B B B B B B B B Mg Mg B B B B B B B B Mg Mg B B B B B B B B Mg Pb O Ti O O Pb O Ti O O Pb O Ti O O Pb O Ti O O Pb O Ti O O Pb O Ti O O Pb O Ti O O Pb O Ti O O Pb O Ti O O Pb O Ti O O Pb O Ti O O Pb O Ti O O Pb O Ti O O Pb O Ti O O Pb O Ti O O Pb O Ti O O Pb O Ti O O Pb O Ti O O Pb O Ti O O Pb O Ti O O", "substrate_atoms": 160, "positions_from_the_learned_potential_A": [[1.1, 6.39, 6.89], [1.09, 2.84, 6.9], [0.28, 4.25, 6.93], [1.9, 4.25, 6.93], [-3.28, 8.63, 7.39], [-1.1, 12.44, 7.36], [-0.26, 7.94, 8.15], [-1.93, 7.94, 8.14], [3.28, 6.38, 8.43], [-1.1, 10.11, 8.11], [1.1, 4.65, 9.19], [-3.28, 8.48, 9.21], [0.25, 6.91, 9.52], [1.93, 6.91, 9.52], [1.09, 2.53, 10.08], [3.28, 6.22, 10.29], [-0.26, 10.62, 10.8], [-1.93, 10.62, 10.8], [-1.09, 12.18, 11.26], [-1.09, 8.42, 11.3], [1.09, 6.37, 11.79], [1.09, 2.6, 11.83], [0.25, 4.16, 12.28], [1.93, 4.16, 12.28], [-3.28, 8.52, 12.75], [-1.09, 12.22, 13.07], [-0.25, 7.86, 13.55], [-1.93, 7.86, 13.55], [3.28, 6.3, 14.0], [-1.09, 10.06, 14.04], [1.09, 4.72, 14.52], [-3.28, 8.49, 14.57], [0.25, 6.93, 15.01], [1.93, 6.93, 15.01], [1.09, 2.57, 15.49], [3.28, 6.27, 15.81], [-0.25, 10.63, 16.28], [-1.93, 10.63, 16.28], [-1.09, 12.18, 16.73], [-1.09, 8.42, 16.77], [1.09, 6.37, 17.26], [1.09, 2.6, 17.3], [0.25, 4.16, 17.74], [1.93, 4.16, 17.74], [-3.28, 8.52, 18.22], [-1.09, 12.22, 18.54], [-0.25, 7.86, 19.02], [-1.93, 7.86, 19.02], [3.28, 6.3, 19.46], [-1.09, 10.06, 19.5], [1.09, 4.72, 19.99], [-3.28, 8.49, 20.03], [0.25, 6.93, 20.48], [1.93, 6.93, 20.48], [1.09, 2.57, 20.95], [3.28, 6.27, 21.28], [-0.25, 10.63, 21.75], [-1.93, 10.63, 21.75], [-1.09, 12.18, 22.2], [-1.09, 8.42, 22.24], [1.1, 6.39, 22.82], [1.08, 2.63, 22.8], [0.26, 4.18, 23.23], [1.93, 4.17, 23.23], [-3.31, 8.59, 23.75], [-1.09, 12.21, 24.01], [-0.26, 7.89, 24.48], [-1.95, 7.89, 24.48], [3.29, 6.3, 24.9], [-1.13, 10.02, 25.09], [1.03, 4.7, 25.72], [-3.27, 8.46, 25.61], [0.24, 6.89, 25.87], [1.91, 6.87, 25.89], [1.1, 2.51, 26.6], [3.27, 6.22, 26.72], [-0.46, 10.0, 27.72], [-1.91, 10.74, 27.17], [-1.43, 12.29, 27.76], [-1.79, 7.47, 28.19], [-3.28, 6.39, 6.89], [1.09, 10.24, 6.9], [0.28, 11.64, 6.93], [-2.47, 4.25, 6.93], [1.09, 8.63, 7.39], [-1.1, 5.04, 7.36], [-0.26, 0.55, 8.15], [2.45, 7.94, 8.14], [-1.1, 6.38, 8.43], [-1.1, 2.72, 8.11], [1.1, 12.04, 9.19], [1.09, 8.48, 9.21], [0.25, 14.3, 9.52], [-2.44, 6.91, 9.52], [1.09, 9.92, 10.08], [-1.1, 6.22, 10.29], [-0.26, 3.22, 10.8], [2.45, 10.62, 10.8], [-1.09, 4.79, 11.26], [3.28, 8.42, 11.3], [-3.28, 6.37, 11.79], [1.09, 10.0, 11.83], [0.25, 11.55, 12.28], [-2.44, 4.16, 12.28], [1.09, 8.52, 12.75], [-1.09, 4.82, 13.07], [-0.25, 0.46, 13.55], [2.44, 7.86, 13.55], [-1.09, 6.3, 14.0], [-1.09, 2.67, 14.04], [1.09, 12.12, 14.52], [1.09, 8.49, 14.57], [0.25, 14.32, 15.01], [-2.44, 6.93, 15.01], [1.09, 9.96, 15.49], [-1.09, 6.27, 15.81], [-0.25, 3.23, 16.28], [2.44, 10.63, 16.28], [-1.09, 4.79, 16.73], [3.28, 8.42, 16.77], [-3.28, 6.37, 17.26], [1.09, 10.0, 17.3], [0.25, 11.55, 17.74], [-2.44, 4.16, 17.74], [1.09, 8.52, 18.22], [-1.09, 4.82, 18.54], [-0.25, 0.46, 19.02], [2.44, 7.86, 19.02], [-1.09, 6.3, 19.46], [-1.09, 2.67, 19.5], [1.09, 12.12, 19.99], [1.09, 8.49, 20.03], [0.25, 14.32, 20.48], [-2.44, 6.93, 20.48], [1.09, 9.96, 20.95], [-1.09, 6.27, 21.28], [-0.25, 3.23, 21.75], [2.44, 10.63, 21.75], [-1.09, 4.79, 22.2], [3.28, 8.42, 22.24], [-3.27, 6.38, 22.82], [1.1, 10.02, 22.79], [0.26, 11.55, 23.24], [-2.45, 4.18, 23.22], [1.1, 8.59, 23.74], [-1.1, 4.88, 23.94], [-0.26, 0.49, 24.54], [2.43, 7.88, 24.53], [-1.12, 6.35, 24.76], [-1.14, 2.73, 24.77], [0.95, 12.06, 25.81], [1.06, 8.44, 25.6], [0.26, 14.29, 25.97], [-2.45, 6.9, 25.89], [0.98, 9.63, 26.88], [-1.09, 6.16, 26.52], [-0.36, 3.22, 26.98], [2.33, 10.62, 27.07], [-1.2, 4.59, 26.98], [3.2, 8.47, 27.28], [1.11, 5.37, 46.87], [0.99, 8.74, 46.85], [0.78, 8.39, 45.01], [-0.1, 6.86, 45.03], [2.66, 7.87, 44.96], [1.22, 5.48, 42.99], [0.99, 8.72, 43.0], [0.79, 8.39, 41.05], [-0.12, 6.9, 41.06], [2.65, 7.85, 41.06], [1.24, 5.48, 39.1], [0.98, 8.72, 39.1], [0.79, 8.39, 37.13], [-0.12, 6.9, 37.14], [2.65, 7.85, 37.14], [1.24, 5.48, 35.18], [0.98, 8.72, 35.18], [0.79, 8.41, 33.24], [-0.14, 6.9, 33.2], [2.65, 7.84, 33.19], [1.18, 5.48, 31.16], [0.97, 8.72, 31.28], [0.96, 8.54, 29.34], [-0.11, 7.14, 29.27], [2.75, 7.91, 29.16], [3.3, 9.07, 46.87], [-1.2, 5.05, 46.85], [-1.41, 4.7, 45.01], [2.09, 10.56, 45.03], [0.47, 4.18, 44.96], [-0.97, 1.79, 42.99], [-1.2, 5.03, 43.0], [-1.4, 4.69, 41.05], [2.07, 10.6, 41.06], [0.46, 4.15, 41.06], [-0.95, 1.78, 39.1], [-1.2, 5.03, 39.1], [-1.4, 4.69, 37.13], [2.07, 10.6, 37.14], [0.46, 4.15, 37.14], [-0.95, 1.78, 35.18], [-1.2, 5.03, 35.18], [-1.39, 4.72, 33.22], [2.11, 10.57, 33.15], [0.45, 4.14, 33.16], [-0.95, 1.91, 31.37], [-1.22, 5.12, 31.28], [-1.49, 4.53, 29.3], [1.97, 10.49, 29.67], [0.36, 4.04, 29.5], [0.01, 10.92, 46.87], [-0.1, 14.29, 46.85], [-0.32, 13.94, 45.01], [-1.2, 12.41, 45.03], [-2.81, 6.02, 44.96], [0.12, 11.03, 42.99], [-0.1, 14.27, 43.0], [-0.31, 13.94, 41.05], [-1.22, 12.45, 41.06], [-2.82, 6.0, 41.06], [0.14, 11.02, 39.1], [-0.11, 14.27, 39.1], [-0.31, 13.94, 37.13], [-1.22, 12.45, 37.14], [-2.82, 6.0, 37.14], [0.14, 11.02, 35.18], [-0.11, 14.27, 35.18], [-0.32, 13.93, 33.28], [-1.21, 12.42, 33.24], [-2.84, 6.0, 33.21], [0.07, 11.1, 31.3], [-0.13, 14.15, 31.23], [-0.14, 14.07, 29.43], [-1.2, 12.48, 29.13], [-2.8, 5.94, 29.13], [-2.18, 7.22, 46.87], [-2.29, 10.59, 46.85], [-2.51, 10.24, 45.01], [-3.38, 8.71, 45.03], [-0.62, 9.72, 44.96], [-2.07, 7.33, 42.99], [-2.29, 10.57, 43.0], [-2.49, 10.24, 41.05], [-3.4, 8.75, 41.06], [-0.64, 9.7, 41.06], [-2.05, 7.33, 39.1], [-2.3, 10.57, 39.1], [-2.49, 10.24, 37.13], [-3.4, 8.75, 37.14], [-0.64, 9.7, 37.14], [-2.05, 7.33, 35.18], [-2.3, 10.57, 35.18], [-2.49, 10.26, 33.2], [-3.37, 8.73, 33.2], [-0.63, 9.69, 33.23], [-1.89, 7.39, 31.43], [-2.24, 10.5, 31.23], [-2.67, 10.23, 29.17], [-3.28, 8.49, 29.15], [-0.63, 9.79, 29.11]], "relaxed_positions_A": [[1.1, 6.39, 6.89], [1.09, 2.84, 6.9], [0.28, 4.25, 6.93], [1.9, 4.25, 6.93], [-3.28, 8.63, 7.39], [-1.1, 12.44, 7.36], [-0.26, 7.94, 8.15], [-1.93, 7.94, 8.14], [3.28, 6.38, 8.43], [-1.1, 10.11, 8.11], [1.1, 4.65, 9.19], [-3.28, 8.48, 9.21], [0.25, 6.91, 9.52], [1.93, 6.91, 9.52], [1.09, 2.53, 10.08], [3.28, 6.22, 10.29], [-0.26, 10.62, 10.8], [-1.93, 10.62, 10.8], [-1.09, 12.18, 11.26], [-1.09, 8.42, 11.3], [1.09, 6.37, 11.79], [1.09, 2.6, 11.83], [0.25, 4.16, 12.28], [1.93, 4.16, 12.28], [-3.28, 8.52, 12.75], [-1.09, 12.22, 13.07], [-0.25, 7.86, 13.55], [-1.93, 7.86, 13.55], [3.28, 6.3, 14.0], [-1.09, 10.06, 14.04], [1.09, 4.72, 14.52], [-3.28, 8.49, 14.57], [0.25, 6.93, 15.01], [1.93, 6.93, 15.01], [1.09, 2.57, 15.49], [3.28, 6.27, 15.81], [-0.25, 10.63, 16.28], [-1.93, 10.63, 16.28], [-1.09, 12.18, 16.73], [-1.09, 8.42, 16.77], [1.09, 6.37, 17.26], [1.09, 2.6, 17.3], [0.25, 4.16, 17.74], [1.93, 4.16, 17.74], [-3.28, 8.52, 18.22], [-1.09, 12.22, 18.54], [-0.25, 7.86, 19.02], [-1.93, 7.86, 19.02], [3.28, 6.3, 19.46], [-1.09, 10.06, 19.5], [1.09, 4.72, 19.99], [-3.28, 8.49, 20.03], [0.25, 6.93, 20.48], [1.93, 6.93, 20.48], [1.09, 2.57, 20.95], [3.28, 6.27, 21.28], [-0.25, 10.63, 21.75], [-1.93, 10.63, 21.75], [-1.09, 12.18, 22.2], [-1.09, 8.42, 22.24], [1.09, 6.37, 22.83], [1.08, 2.63, 22.78], [0.26, 4.18, 23.2], [1.94, 4.16, 23.22], [-3.3, 8.57, 23.72], [-1.09, 12.2, 24.02], [-0.25, 7.87, 24.47], [-1.95, 7.87, 24.46], [3.29, 6.29, 24.91], [-1.14, 10.02, 25.09], [1.0, 4.71, 25.7], [-3.25, 8.46, 25.55], [0.24, 6.86, 25.85], [1.91, 6.85, 25.89], [1.09, 2.5, 26.53], [3.28, 6.23, 26.73], [-0.48, 10.04, 27.73], [-1.97, 10.74, 27.18], [-1.46, 12.31, 27.76], [-1.84, 7.49, 28.16], [-3.28, 6.39, 6.89], [1.09, 10.24, 6.9], [0.28, 11.64, 6.93], [-2.47, 4.25, 6.93], [1.09, 8.63, 7.39], [-1.1, 5.04, 7.36], [-0.26, 0.55, 8.15], [2.45, 7.94, 8.14], [-1.1, 6.38, 8.43], [-1.1, 2.72, 8.11], [1.1, 12.04, 9.19], [1.09, 8.48, 9.21], [0.25, 14.3, 9.52], [-2.44, 6.91, 9.52], [1.09, 9.92, 10.08], [-1.1, 6.22, 10.29], [-0.26, 3.22, 10.8], [2.45, 10.62, 10.8], [-1.09, 4.79, 11.26], [3.28, 8.42, 11.3], [-3.28, 6.37, 11.79], [1.09, 10.0, 11.83], [0.25, 11.55, 12.28], [-2.44, 4.16, 12.28], [1.09, 8.52, 12.75], [-1.09, 4.82, 13.07], [-0.25, 0.46, 13.55], [2.44, 7.86, 13.55], [-1.09, 6.3, 14.0], [-1.09, 2.67, 14.04], [1.09, 12.12, 14.52], [1.09, 8.49, 14.57], [0.25, 14.32, 15.01], [-2.44, 6.93, 15.01], [1.09, 9.96, 15.49], [-1.09, 6.27, 15.81], [-0.25, 3.23, 16.28], [2.44, 10.63, 16.28], [-1.09, 4.79, 16.73], [3.28, 8.42, 16.77], [-3.28, 6.37, 17.26], [1.09, 10.0, 17.3], [0.25, 11.55, 17.74], [-2.44, 4.16, 17.74], [1.09, 8.52, 18.22], [-1.09, 4.82, 18.54], [-0.25, 0.46, 19.02], [2.44, 7.86, 19.02], [-1.09, 6.3, 19.46], [-1.09, 2.67, 19.5], [1.09, 12.12, 19.99], [1.09, 8.49, 20.03], [0.25, 14.32, 20.48], [-2.44, 6.93, 20.48], [1.09, 9.96, 20.95], [-1.09, 6.27, 21.28], [-0.25, 3.23, 21.75], [2.44, 10.63, 21.75], [-1.09, 4.79, 22.2], [3.28, 8.42, 22.24], [-3.27, 6.36, 22.82], [1.1, 10.01, 22.78], [0.26, 11.55, 23.22], [-2.45, 4.17, 23.21], [1.11, 8.57, 23.73], [-1.1, 4.86, 23.94], [-0.25, 0.47, 24.53], [2.44, 7.89, 24.54], [-1.11, 6.32, 24.78], [-1.07, 2.7, 24.72], [1.04, 12.08, 25.72], [1.04, 8.42, 25.6], [0.27, 14.28, 25.94], [-2.44, 6.89, 25.86], [0.94, 9.64, 26.87], [-1.09, 6.16, 26.54], [-0.38, 3.2, 26.92], [2.31, 10.6, 27.08], [-1.21, 4.58, 26.98], [3.16, 8.46, 27.26], [1.12, 5.41, 46.86], [1.0, 8.78, 46.85], [0.79, 8.43, 45.0], [-0.09, 6.9, 45.02], [2.67, 7.91, 44.96], [1.23, 5.52, 42.98], [1.0, 8.76, 42.99], [0.8, 8.43, 41.05], [-0.11, 6.94, 41.05], [2.66, 7.89, 41.05], [1.25, 5.52, 39.09], [0.99, 8.76, 39.09], [0.8, 8.43, 37.13], [-0.11, 6.94, 37.13], [2.66, 7.89, 37.13], [1.25, 5.52, 35.17], [0.99, 8.76, 35.17], [0.8, 8.44, 33.23], [-0.13, 6.93, 33.2], [2.66, 7.87, 33.2], [1.17, 5.52, 31.18], [0.98, 8.76, 31.27], [0.94, 8.58, 29.33], [-0.18, 7.21, 29.29], [2.74, 7.94, 29.16], [3.31, 9.11, 46.86], [-1.19, 5.09, 46.85], [-1.4, 4.73, 45.0], [2.1, 10.6, 45.02], [0.48, 4.22, 44.96], [-0.96, 1.83, 42.98], [-1.19, 5.06, 42.99], [-1.39, 4.73, 41.05], [2.08, 10.64, 41.05], [0.47, 4.19, 41.05], [-0.94, 1.82, 39.09], [-1.19, 5.07, 39.09], [-1.39, 4.73, 37.13], [2.08, 10.64, 37.13], [0.47, 4.19, 37.13], [-0.94, 1.82, 35.17], [-1.19, 5.07, 35.17], [-1.39, 4.76, 33.2], [2.12, 10.61, 33.15], [0.47, 4.18, 33.16], [-0.93, 1.93, 31.33], [-1.23, 5.16, 31.28], [-1.48, 4.58, 29.25], [2.02, 10.53, 29.66], [0.36, 4.06, 29.54], [0.02, 10.96, 46.86], [-0.09, 14.33, 46.85], [-0.31, 13.98, 45.0], [-1.19, 12.44, 45.02], [-2.8, 6.06, 44.96], [0.13, 11.07, 42.98], [-0.1, 14.31, 42.99], [-0.3, 13.97, 41.05], [-1.21, 12.48, 41.05], [-2.81, 6.04, 41.05], [0.15, 11.06, 39.09], [-0.1, 14.31, 39.09], [-0.3, 13.97, 37.13], [-1.21, 12.48, 37.13], [-2.81, 6.04, 37.13], [0.15, 11.06, 35.17], [-0.1, 14.31, 35.17], [-0.32, 13.97, 33.25], [-1.2, 12.45, 33.24], [-2.84, 6.03, 33.23], [0.13, 11.14, 31.32], [-0.15, 14.18, 31.2], [-0.19, 14.04, 29.38], [-1.25, 12.47, 29.15], [-2.83, 5.97, 29.14], [-2.17, 7.26, 46.86], [-2.28, 10.63, 46.85], [-2.5, 10.28, 45.0], [-3.37, 8.75, 45.02], [-0.61, 9.76, 44.96], [-2.06, 7.37, 42.98], [-2.28, 10.61, 42.99], [-2.48, 10.28, 41.05], [-3.4, 8.79, 41.05], [-0.63, 9.73, 41.05], [-2.04, 7.37, 39.09], [-2.29, 10.61, 39.09], [-2.48, 10.28, 37.13], [-3.4, 8.79, 37.13], [-0.63, 9.73, 37.13], [-2.04, 7.37, 35.17], [-2.29, 10.61, 35.17], [-2.48, 10.3, 33.19], [-3.37, 8.77, 33.2], [-0.61, 9.73, 33.24], [-1.93, 7.42, 31.38], [-2.21, 10.53, 31.25], [-2.63, 10.27, 29.22], [-3.24, 8.54, 29.18], [-0.57, 9.89, 29.14]], "largest_force_eV_per_A": 0.045}, "notes_on_the_results": {"warnings": ["The slab of MgB₄ carries a field, by which its levels are put 0.20 eV higher at the interface than in its middle. The values are less sure for that.", "Alone, the slab of MgB₄ has states deep in its gap, as a face that isn't fully reconstructed does. Its bare levels, the dipole and the work may therefore be far from a real surface's, and so may the line-up where the crystals hardly bond.", "In the slab of PbTiO₃, the elements' potentials have shifted from the bulk's by amounts that differ by 0.36 eV, and their mean places its edges.", "In r²SCAN's narrower gaps the two crystals' bands overlap, so charge that passes between them may make the offsets too small.", "The joined cell has rearranged, moving an atom of Mg in MgB₄ by 1.3 Å, and another search could end elsewhere.", "Alone, the slab of MgB₄ has rearranged, moving an atom of Mg by 1.4 Å. Its bare levels are that slab's, and the work is measured against it.", "The comparison with measurements had no search of the whole zone, and took every spin–orbit shift from r²SCAN, so it doesn't test how the edges of PbTiO₃ are found here."], "why_null": "Values of bare_ionisation_energy_eV and bare_electron_affinity_eV that aren't known to be sound are left out."}, "run_times": ["structure search with the learned potential PET-MAD and D3 (260 atoms): 721 s on 16 vCPUs (AMD EPYC).", "r²SCAN+rVV10 potentials and edges of a bulk crystal in our DFT code, 2 runs (5 to 20 atoms): 4 s each on 16 vCPUs (AMD EPYC).", "HSE06 band edges of a bulk crystal in our DFT code, 2 runs (5 to 20 atoms): 6 to 10 s each on 16 vCPUs (AMD EPYC).", "r²SCAN+rVV10 relaxation of a slab in our DFT code, 5 runs (100 to 260 atoms): 97 to 1,454 s each on 16 vCPUs (Intel Xeon).", "r²SCAN+rVV10 single point of a slab in our DFT code, 5 runs (100 to 260 atoms): 70 to 369 s each on 16 vCPUs (AMD EPYC).", "HSE06 band edges of MgB₄, at listed points and over the zone, in our DFT code (20 atoms): 13 s on 16 vCPUs (AMD EPYC).", "HSE06 band edges of PbTiO₃, at listed points and over the zone, in our DFT code (5 atoms): 12 s on 16 vCPUs (AMD EPYC).", "HSE06 band edges of PbTiO₃ over the zone, without and with spin–orbit coupling, each started from r²SCAN, in our DFT code (5 atoms): 39 s on 16 vCPUs (Intel Xeon)."]}